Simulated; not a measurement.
{"formula": "V3Ag", "space_group": "Cmmm", "property": "plasma frequency and Fermi velocity", "method": {"name": "r²SCAN", "program": "The DFT code and BoltzTraP2 26.3.1", "known_error": "In our tests on 28 metals, its plasma frequencies missed the measured ones by 13% in the median and were mostly too high, most of all in the magnets Fe and FeSn, at 1.7 and 2.6 times the measured."}, "notes": ["BoltzTraP2 interpolated the bands from 10356 irreducible k-points. The sums over the Fermi surface are at 300 K, without spin–orbit coupling, averaged over magnetic domains. The plasma frequency is Drude's, unscreened. All electrons are taken to have one mean free path λ, which isn't calculated. Correlations that make electrons heavier are left out.", "These are the figures of the magnetic order that is given, and can change much with that order."], "caution": "The crystal's structure or ground state is in some doubt; see the notes after the results.", "structure": {"cell": {"a": 3.078, "b": 4.295, "c": 8.702}, "sites": [["V", "2a", 0, 0, 0], ["V", "4l", 0, 0.5, 0.2302], ["Ag", "2d", 0, 0, 0.5]], "relaxed_in": "r²SCAN", "starting_structure": "a guess, made by putting other elements into a known structure and scaling its cell"}, "values": {"plasma_frequency_eV": 3.95, "rms_fermi_velocity_1e5_m_per_s": 3.04, "resistivity_times_mean_free_path_1e-16_ohm_m2": 10.7, "lowest_plasma_frequency_eV": 3.25, "highest_plasma_frequency_eV": 4.47, "resistivity_times_mean_free_path_along_best_axis_1e-16_ohm_m2": 7.94, "resistivity_times_mean_free_path_along_worst_axis_1e-16_ohm_m2": 19.0}, "ground_state": {"method": "r²SCAN", "program": "dft", "energy_above_hull_meV_per_atom": 147, "magnetic_order": "antiferromagnetic", "kind_of_order_is_decided_in_this_method": false}, "notes_on_the_results": {"notes": ["The plasma frequency is 4.47 eV along a, 4.04 along b and 3.25 along c, with a root mean square of 3.95. On their own k-mesh, these sums have 0.93 states per eV and atom at the Fermi level.", "The resistivity times λ is 7.94 × 10⁻¹⁶ Ω m² along a, 9.92 along b and 19.0 along c, with a harmonic mean of 10.7.", "The remaining notes are on the crystal's structure and ground state.", "The magnetic order is undecided, since the lowest states are too close to rank with confidence. DFT often gives a metal weak moments that the real one lacks, so this one's may not be real.", "In its magnetic order, a distortion strains the crystal by up to 0.6%, which is averaged out in the structure that is given."]}, "run_times": {"this_property": ["r²SCAN single point with band energies, 26 runs (8 atoms, 1,936 k-points, spin-polarised): from 39 s (bands at 797 k-points) to 84 s (bands at 781 k-points) on 16 vCPUs (AMD EPYC), summing to 29 min.", "BoltzTraP2, band interpolation and Boltzmann transport, 3 runs (8 atoms, 16 bands): from 6 s (206 irreducible k-points) to 16 s (1,386 irreducible k-points) on 4 vCPUs (AMD EPYC), summing to 29 s.", "BoltzTraP2, band interpolation and Boltzmann transport, 2 runs (8 atoms, 16 bands): 55 s (3,905 irreducible k-points) and 5.7 min (10,356 irreducible k-points) on 32 vCPUs (AMD EPYC).", "Together these used 11 vCPU-hours."]}}